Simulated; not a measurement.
{"title": "Electromigration barriers: the Si antisite with a vacancy in CoSi", "crystal": {"formula": "CoSi", "structure": "B20", "space group": "P2_13 (198)", "r²SCAN conventional cell's edges in Å, and its angles": [4.382, 4.382, 4.382, 90.0, 90.0, 90.0]}, "method": "Plane-wave PAW DFT in our DFT code, in a periodic cell of 128 sites, at the perfect crystal's lattice at 0 K, with no spin–orbit coupling or zero-point energy. The learned potential PET-MAD proposed the starting structures, and gives none of the values. Structures and vibrations are r²SCAN's, with collinear spin in a defect's cell, started on its Co, with 0.25 eV of Gaussian smearing and k-points about 0.25 Å⁻¹ apart. Energies are single points on an interpolated mesh that is three times as fine, extrapolated from 0.15 eV of smearing to none, each with a search for lower electronic and magnetic states at 0.36 Å⁻¹. PBEsol and RPBE take those structures, scaled to their own volumes of the crystal. The smooth cutoff's middle is 510 eV in r²SCAN and 390 eV in the others. Each energy is corrected to zero pressure, by r²SCAN's stress and bulk modulus. The vibrations of form 2, form 3, form 4, the saddle of hop 6, the saddle of hop 7, the saddle of hop 9, the saddle of hop 10 and the saddle of hop 11 were run separately.", "lab_check": "This method missed its lab check. The main method differed from the measured values of 12 energies of vacancies' formation and migration by 12% on average; 5 elements' activation energies of self-diffusion by 3% on average; 5 elements' diffusion coefficients at high temperatures by a factor of 6.9 on average (all too low); 7 tracers' activation energies in compounds by 27% on average (5 too high); and 4 tracers' diffusion coefficients in compounds by a factor of 110 on average (all too low). Those are in Al, Co, Cu, Mo, MoSi2, Ni2Si, Ni3Al, NiAl, TiAl and W, and we found no firm value for Ru, Rh or Ir. Only the compounds' tracers were outside our limits. Compounds were taken as exactly stoichiometric, though a slight excess of one element can move their energies by more than these misses.", "our_tests": "In r²SCAN, in five or six crystals of high symmetry, cells of over twice the size moved 24 single defects' formation energies by 2% on average (0.13 eV at most), and 10 vacancies' barriers by 2% (0.08 eV). One of those cells' 9 searches for an interstitial missed its lowest form, by 0.2 eV. Denser k-points moved such energies by under 1% on average, and prefactors by up to threefold. A second search, on another potential, repeated 20 of 20 defects' barriers, and VASP's single points differed on 13 by under 1% on average (0.04 eV at most). A search can still miss a lower form or route. ", "about": "As this defect travels it carries 2 Co atoms the other way and 1 Si atom with it. A migration barrier is the highest saddle of the lowest route found on which the defect advances without end, over the lowest form that has the same atoms, which needn't lie on that route. How much it carries depends on its number too, so the activation energy adds its formation energy, with atoms taken from or given to the bulk. That is an effective energy at 300 °C, with the chemical potentials that the bulk's single defects set at the exact composition. Rates are from classical harmonic transition-state theory, with the forms in equilibrium with each other, and are poor for barriers under about 0.15 eV. All methods use r²SCAN's vibrations of all the free atoms, in which any mode under 1.0 THz counts as that, but for a saddle's unstable one. Diffusion is that of a walk on the listed hops. A hop with no prefactor of its own takes that of r²SCAN's limiting one, and a form with no vibrations of its own takes the entropy of r²SCAN's lowest. The walk's count of parallel paths can be threefold off. The temperatures stand for a working chip, an accelerated test and the hottest step in making its wiring, at zero pressure. The current's force isn't calculated here. Lengths are in Å, volumes in Å³, charges in e and moments in μB. Bader charges are rough, and are left out where the program found their basins unstable.", "search": {"about": "The potential tried hops of near atoms of either element into an empty site, and of two in a chain where one alone fell back. The defect had to stay within about 5 Å across, with at most three further misplaced atoms or empty sites. It sought no saddle over 7 eV. r²SCAN screened the likely hops by single points, and refined the lowest routes by climbing-image elastic bands.", "on the potential": {"forms": 333, "elastic bands": 501}, "in r²SCAN": {"single points": 44, "relaxations": 9, "elastic bands": 11}}, "effective formation energy of its lowest form, eV": {"r²SCAN": 4.89, "PBEsol": 5.29, "RPBE": 4.75, "spread": "0.54 eV, or 11% of their mean size"}, "binding energy of form 1 against its parts far apart (Co vacancy and Si on Co's site), in eV, positive if bound": {"r²SCAN": 0.07, "PBEsol": 0.07, "RPBE": 0.07}, "supercell": [[8.7646, 8.7646, 0.0], [8.7646, 0.0, 8.7646], [8.7646, -8.7646, 0.0]], "perfect crystal, in r²SCAN": {"Si": {"mean Bader charge": 0.53, "mean Bader volume": 10.1}, "Co": {"mean Bader charge": -0.53, "mean Bader volume": 11.0}}, "forms, with energies over each method's lowest": [{"form": 1, "energy, eV": {"r²SCAN": 0.0, "PBEsol": 0.0, "RPBE": 0.0}, "in r²SCAN": {"parts": [{"part": "Co vacancy", "neighbours": {"Si": "1 at 2.02, 1 at 2.27, 2 at 2.30, 3 at 2.41", "Co": "1 at 2.63, 1 at 2.65, 4 at 2.66 to 2.68"}, "neighbours in the perfect cell": {"Si": "1 at 2.29, 3 at 2.31, 3 at 2.40", "Co": "6 at 2.70"}, "neighbours' mean Bader charges": {"Si": 0.52, "Co": -0.61}}, {"part": "Si on Co's site", "neighbours": {"Si": "1 at 2.42, 1 at 2.48, 1 at 2.50, 2 at 2.53, 1 at 2.55, 1 at 2.59", "Co": "1 at 2.47, 2 at 2.53, 1 at 2.57, 1 at 2.62, 1 at 2.66"}, "Bader charge": 0.26, "Bader volume": 11.2}], "the parts' distances from each other, from an antisite's lattice site": [4.3], "structure": {"elements, in order": "Si65Co62", "positions": [[12.4704, -5.0623, 3.7075], [3.036, 0.6898, 1.5742], [18.2161, 1.5756, 3.0302], [10.3481, -5.719, 0.691], [8.0733, -0.6855, 3.6942], [7.2594, -3.706, 1.4935], [13.836, 5.8796, 2.8693], [5.8994, -1.5146, 0.6804], [8.0803, 3.6943, 3.6821], [7.2688, 0.6807, 1.5022], [5.0965, 1.5219, 2.883], [5.8986, 2.8855, 0.6787], [16.8829, -5.0923, 8.0378], [7.2875, 0.6924, 5.8975], [22.6182, 1.5153, 7.2444], [14.6524, -5.8889, 5.0789], [16.8354, -0.6732, 3.6954], [7.2567, 5.0717, 1.5149], [13.8285, -2.8779, 2.8824], [14.6308, -1.5078, 0.6774], [12.4489, -0.6847, 3.7098], [11.647, -3.6673, 1.5267], [9.4459, -2.8623, 2.8888], [10.2689, -1.4983, 0.6866], [12.4517, -0.686, 8.0904], [11.6406, -3.6986, 5.8918], [18.2071, 5.8735, 7.2614], [10.275, -1.5019, 5.0805], [12.4574, 3.6943, 3.6997], [11.637, 0.6854, 1.5078], [9.4466, 1.5196, 2.8793], [10.2725, 2.8662, 0.6873], [12.4695, 3.7017, 8.069], [11.6266, 0.6762, 5.9093], [9.3529, 1.6533, 7.0298], [10.2599, 2.8742, 5.0629], [12.4654, 8.0722, 3.7031], [11.6593, 5.0447, 1.5068], [9.434, 5.9014, 2.8654], [10.3053, 7.1221, 0.6834], [21.2201, -0.6923, 8.0752], [11.6347, 5.0691, 5.8746], [18.1998, -2.8763, 7.2438], [19.0337, -1.5059, 5.0655], [16.8454, -0.6883, 8.0777], [16.0304, -3.687, 5.8816], [13.8355, -2.8819, 7.2546], [14.6444, -1.5148, 5.0758], [16.8357, 3.7022, 3.6975], [15.8901, 0.6771, 1.5387], [13.8117, 1.506, 2.8922], [14.6667, 2.868, 0.6614], [16.8404, 3.6892, 8.0734], [16.0147, 0.6825, 5.8966], [13.8325, 1.5021, 7.2555], [14.646, 2.8727, 5.0661], [16.7777, 8.0195, 8.0323], [16.0174, 5.0566, 5.8813], [13.8191, 5.8816, 7.2524], [14.6543, 7.2573, 5.0571], [21.233, 3.685, 8.0807], [20.4187, 0.6801, 5.9013], [18.2148, 1.5025, 7.2677], [19.0514, 2.882, 5.0955], [9.4403, -8.0845, 0.6039], [10.3071, -5.0118, 2.86], [12.5199, -5.9086, 1.5412], [11.6215, -7.2224, 3.7538], [5.036, -3.7575, 0.6262], [5.9392, -0.6297, 2.8255], [8.1214, -1.5511, 1.5504], [7.2112, -2.8389, 3.734], [5.0473, 0.6428, 0.6165], [14.6987, -5.0243, 2.8356], [8.1198, 2.8267, 1.5451], [7.22, 1.5837, 3.7834], [13.7943, -8.1244, 5.0247], [14.7564, -5.0358, 7.1893], [16.066, -7.2349, 8.1205], [13.7854, -3.7383, 0.644], [14.6648, -0.6608, 2.8554], [16.9104, -1.4595, 1.5103], [15.9906, -2.8208, 3.7263], [9.3845, -3.7163, 0.6464], [10.3107, -0.63, 2.8429], [12.4974, -1.5436, 1.5525], [11.5964, -2.83, 3.751], [9.4054, -3.7421, 5.0282], [10.2469, -0.5766, 7.3211], [12.4813, -1.5385, 5.9527], [11.6145, -2.86, 8.1063], [9.4053, 0.6396, 0.6439], [10.3159, 3.7459, 2.8262], [12.5147, 2.8273, 1.5496], [11.5989, 1.5486, 3.7494], [9.3986, 0.6563, 5.0098], [19.0559, -5.016, 7.1824], [12.4999, 2.8155, 5.9548], [11.4452, 1.5428, 8.209], [9.3935, 5.0086, 0.651], [19.0569, -0.5411, 2.6959], [3.7532, -1.5598, 1.5481], [11.5669, 5.9522, 3.7313], [18.1369, -3.7753, 5.0101], [19.0792, -0.6466, 7.2136], [21.2664, -1.5556, 5.9228], [20.3461, -2.8398, 8.1206], [13.7923, -3.7398, 5.0341], [14.6921, -0.647, 7.2153], [16.8883, -1.544, 5.9209], [15.9821, -2.8358, 8.1175], [13.7816, 0.6542, 0.6213], [14.7172, 3.7283, 2.808], [8.2209, -6.0725, 1.518], [15.9712, 1.5471, 3.7467], [13.7784, 0.636, 5.0351], [14.6903, 3.7373, 7.2087], [16.8887, 2.8243, 5.9314], [15.9806, 1.5473, 8.1207], [13.7811, 5.0178, 5.0125], [23.4453, -0.644, 7.1982], [8.1363, -1.5682, 5.9215], [15.9615, 5.9125, 8.1339], [18.1739, 0.6214, 5.0477], [19.0792, 3.7342, 7.223], [12.5077, -5.9278, 5.9403], [20.3668, 1.5494, 8.1254]]}}}, {"form": 2, "energy, eV": {"r²SCAN": 0.12, "PBEsol": 0.11, "RPBE": 0.11}, "in r²SCAN": {"parts": ["Co vacancy", "Si on Co's site"], "the parts' distances from each other, from an antisite's lattice site": [4.38], "its vibrations' entropy over form 1's, with thermal expansion, in k": 0.1, "its share of these defects at 300 °C": 0.09}}, {"form": 3, "energy, eV": {"r²SCAN": 0.14, "PBEsol": 0.13, "RPBE": 0.13}, "in r²SCAN": {"parts": ["Co vacancy", "Si on Co's site"], "the parts' distances from each other, from an antisite's lattice site": [4.3], "its vibrations' entropy over form 1's, with thermal expansion, in k": 0.2, "its share of these defects at 300 °C": 0.05}}, {"form": 4, "energy, eV": {"r²SCAN": 0.15, "PBEsol": 0.14, "RPBE": 0.14}, "in r²SCAN": {"parts": ["Co vacancy", "Si on Co's site"], "the parts' distances from each other, from an antisite's lattice site": [3.91], "its vibrations' entropy over form 1's, with thermal expansion, in k": 0.2, "its share of these defects at 300 °C": 0.05}}, {"form": 5, "energy, eV": {"r²SCAN": 0.24, "PBEsol": 0.24, "RPBE": 0.23}, "in r²SCAN": {"parts": ["Co vacancy", "Si on Co's site"], "the parts' distances from each other, from an antisite's lattice site": [3.91]}}, {"form": 6, "energy, eV": {"r²SCAN": 0.25, "PBEsol": 0.24, "RPBE": 0.23}, "in r²SCAN": {"parts": ["Co vacancy", "Si on Co's site"], "the parts' distances from each other, from an antisite's lattice site": [4.38]}}, {"form": 7, "energy, eV": {"r²SCAN": 0.45, "PBEsol": 0.42, "RPBE": 0.4}, "in r²SCAN": {"parts": ["Co vacancy", "Si on Co's site"], "the parts' distances from each other, from an antisite's lattice site": [2.7]}}, {"form": 8, "energy, eV": {"r²SCAN": 0.49, "PBEsol": 0.46, "RPBE": 0.44}, "in r²SCAN": {"parts": ["Co vacancy", "Si on Co's site"], "the parts' distances from each other, from an antisite's lattice site": [2.7]}}], "hops, with energies likewise": [{"hop": 1, "from form": 6, "to form": 2, "moves": ["Si goes 2.16 Å along about ⟨012⟩, from Si's site to Co's site", "Si goes 2.05 Å along about ⟨01-2⟩, from Co's site to Si's site"], "saddle, eV": {"r²SCAN": 1.53, "PBEsol": 1.34, "RPBE": 1.22}}, {"hop": 2, "from form": 7, "to form": 8, "moves": ["Si goes 2.36 Å, from Si's site to Co's site", "Si goes 2.29 Å along about ⟨20-1⟩, from Co's site to Si's site"], "saddle, eV": {"r²SCAN": 2.15, "PBEsol": 2.04, "RPBE": 1.85}}, {"hop": 3, "from form": 4, "to form": 5, "moves": ["Si goes 2.3 Å, from Co's site to Si's site", "Si goes 2.28 Å, from Si's site to Co's site"], "saddle, eV": {"r²SCAN": 2.27, "PBEsol": 2.07, "RPBE": 1.88}}, {"hop": 4, "from form": 8, "to form": 7, "moves": ["Co goes 2.53 Å along about ⟨121⟩, from Co's site to Co's site"], "saddle, eV": {"r²SCAN": 2.7, "PBEsol": 2.62, "RPBE": 2.37}}, {"hop": 5, "from form": 2, "to form": 4, "moves": ["Co goes 2.64 Å along about ⟨-121⟩, from Co's site to Co's site"], "saddle, eV": {"r²SCAN": 3.22, "PBEsol": 3.14, "RPBE": 2.86}}, {"hop": 6, "from form": 1, "to form": 7, "moves": ["Co goes 2.65 Å, from Co's site to Co's site"], "saddle, eV": {"r²SCAN": 3.36, "PBEsol": 3.25, "RPBE": 2.96}, "r²SCAN Vineyard prefactor from form 1, THz": 45.0}, {"hop": 7, "from form": 5, "to form": 1, "moves": ["Co goes 2.64 Å along about ⟨211⟩, from Co's site to Co's site"], "saddle, eV": {"r²SCAN": 3.39, "PBEsol": 3.31, "RPBE": 3.02}, "r²SCAN Vineyard prefactor from form 1, THz": 46.0}, {"hop": 8, "from form": 1, "to form": 6, "moves": ["Co goes 2.64 Å along about ⟨-121⟩, from Co's site to Co's site"], "saddle, eV": {"r²SCAN": 3.39, "PBEsol": 3.3, "RPBE": 3.02}, "r²SCAN Vineyard prefactor from form 1, THz": 29.0}, {"hop": 9, "from form": 3, "to form": 3, "moves": ["Co goes 2.64 Å along about ⟨1-21⟩, from Co's site to Co's site"], "saddle, eV": {"r²SCAN": 3.41, "PBEsol": 3.32, "RPBE": 3.03}, "r²SCAN Vineyard prefactor from form 1, THz": 37.0}, {"hop": 10, "from form": 6, "to form": 3, "moves": ["Co goes 2.61 Å along about ⟨12-1⟩, from Co's site to Co's site"], "saddle, eV": {"r²SCAN": 3.43, "PBEsol": 3.29, "RPBE": 3.02}, "r²SCAN Vineyard prefactor from form 1, THz": 120.0}, {"hop": 11, "from form": 4, "to form": 8, "moves": ["Co goes 2.63 Å along about ⟨211⟩, from Co's site to Co's site"], "saddle, eV": {"r²SCAN": 3.51, "PBEsol": 3.38, "RPBE": 3.09}, "r²SCAN Vineyard prefactor from form 1, THz": 42.0}], "directions": {"in any direction": {"the hops in one period of r²SCAN's route, each in some orientation and sense": [8, 1, 5, 3, 7, 6, 2, 4, 6, 8, 1, 5, 3, 7, 6, 2, 4, 6], "limiting hop": {"r²SCAN": 8, "PBEsol": 7, "RPBE": 7}, "migration barrier, eV": {"r²SCAN": 3.39, "PBEsol": 3.31, "RPBE": 3.02, "spread": "0.37 eV, or 11% of their mean size"}, "activation energy, with its formation, eV": {"r²SCAN": 8.28, "PBEsol": 8.6, "RPBE": 7.77, "spread": "0.83 eV, or 10% of their mean size"}, "r²SCAN migration volume": 5.5, "r²SCAN barrier in the fixed cell, with the structures' own k-points and smearing, eV": {"our DFT code": 3.42, "VASP's single points on our DFT code's structures": 3.43}, "rates": {"r²SCAN unstable mode, i THz": 4.0, "r²SCAN Vineyard prefactor from form 1, in the fixed cell, THz": 29.0, "prefactor with thermal expansion, as used, THz": 570.0, "prefactor in a method with another limiting hop or lowest form, from r²SCAN's vibrations of those, with thermal expansion, as used, THz": {"PBEsol": 810.0, "RPBE": 810.0}, "log10 of the passages over one such saddle each way, per second, over the number of defects in the lowest form": {"100 °C": {"r²SCAN": -31.1, "PBEsol": -29.7, "RPBE": -25.9, "spread": 5.2}, "300 °C": {"r²SCAN": -15.1, "PBEsol": -14.2, "RPBE": -11.7, "spread": 3.4}, "400 °C": {"r²SCAN": -10.6, "PBEsol": -9.8, "RPBE": -7.7, "spread": 2.9}}}, "log10 of the defect's own diffusion coefficient at 300 °C, in cm²/s": {"r²SCAN": -30.8, "PBEsol": -29.9, "RPBE": -27.4}, "limiting saddle, in r²SCAN": {"moving atoms": [{"element": "Co", "off the straight line": 0.67, "neighbours": {"Si": "1 at 2.04, 2 at 2.21, 1 at 2.24, 1 at 2.31", "Co": "1 at 2.31"}, "Bader charge": -0.95, "Bader volume": 13.1}], "structure": {"elements, in order": "Si65Co62", "positions": [[12.4552, -5.0677, 3.7115], [3.0057, 0.6701, 1.567], [18.2052, 1.5619, 3.033], [10.3404, -5.7247, 0.7025], [8.1119, -0.6415, 3.7448], [7.2519, -3.707, 1.5031], [13.8409, 5.8771, 2.8747], [5.8839, -1.5354, 0.6847], [8.028, 3.6954, 3.64], [7.2356, 0.652, 1.4761], [5.0171, 1.4922, 2.8548], [5.8878, 2.8776, 0.6828], [16.8848, -5.1024, 8.0542], [7.3426, 0.6625, 5.82], [22.6413, 1.5162, 7.2362], [14.6289, -5.9147, 5.0554], [16.8295, -0.6877, 3.7038], [7.2476, 5.0729, 1.5128], [13.8151, -2.8764, 2.8977], [14.6375, -1.4969, 0.6813], [12.423, -0.6846, 3.7345], [11.6432, -3.664, 1.5404], [9.4326, -2.8769, 2.8981], [10.2608, -1.5054, 0.689], [12.4439, -0.7116, 8.0949], [11.6256, -3.6972, 5.896], [18.2118, 5.8694, 7.2609], [10.226, -1.4656, 5.0492], [12.5209, 3.7075, 3.6615], [11.6304, 0.6758, 1.5187], [9.4058, 1.4222, 2.8399], [10.2634, 2.8505, 0.7018], [12.4922, 3.712, 8.1091], [11.6277, 0.7013, 5.9183], [9.3989, 1.6564, 7.0092], [10.6369, 3.1524, 5.131], [12.4529, 8.0637, 3.7035], [11.6369, 5.0274, 1.5224], [9.4285, 5.8898, 2.8764], [10.2947, 7.1169, 0.6863], [21.2284, -0.6742, 8.0822], [11.6882, 5.1496, 5.9541], [18.1969, -2.8657, 7.2695], [19.0262, -1.5101, 5.0735], [16.8358, -0.7039, 8.0839], [16.0249, -3.6934, 5.8966], [13.8231, -2.8989, 7.2554], [14.6328, -1.5274, 5.0821], [16.8348, 3.697, 3.7039], [15.8852, 0.6708, 1.554], [13.8002, 1.4889, 2.9057], [14.6646, 2.8567, 0.6615], [16.8436, 3.6835, 8.0796], [16.0131, 0.6694, 5.9039], [13.8428, 1.4783, 7.2677], [14.6811, 2.8767, 5.0734], [16.8014, 8.0329, 8.0033], [16.0243, 5.0537, 5.8879], [13.8465, 5.9043, 7.2683], [14.6577, 7.264, 5.0504], [21.2289, 3.6751, 8.082], [20.4112, 0.6832, 5.9076], [18.2118, 1.4969, 7.2716], [19.0464, 2.8743, 5.101], [9.4236, -8.0796, 0.5927], [10.3013, -5.0201, 2.8643], [12.5008, -5.9139, 1.5361], [11.601, -7.2324, 3.7521], [5.0232, -3.7766, 0.632], [5.9027, -0.6638, 2.8105], [8.1153, -1.5591, 1.5622], [7.214, -2.8408, 3.743], [5.0161, 0.6213, 0.6057], [14.6671, -5.0184, 2.8252], [8.1005, 2.8194, 1.5211], [7.0699, 1.4812, 3.6392], [13.781, -8.1302, 5.0303], [14.7548, -5.0532, 7.1846], [16.0847, -7.253, 8.1561], [13.7916, -3.7209, 0.6597], [14.6588, -0.6688, 2.8698], [16.9103, -1.4627, 1.5099], [15.9868, -2.8394, 3.7396], [9.3771, -3.7111, 0.6631], [10.2942, -0.6498, 2.8497], [12.4964, -1.5362, 1.5672], [11.585, -2.8404, 3.7608], [9.3999, -3.7575, 5.0353], [10.2719, -0.5917, 7.2801], [12.4731, -1.5432, 5.9535], [11.6055, -2.8726, 8.1149], [9.3959, 0.6235, 0.6359], [10.3006, 3.7206, 2.8583], [12.5052, 2.8098, 1.5623], [11.5602, 1.5293, 3.7852], [8.9245, 2.0646, 4.8926], [19.0949, -4.9572, 7.2752], [12.604, 2.8492, 5.9983], [11.4431, 1.5329, 8.21], [9.3896, 4.9959, 0.6637], [19.0452, -0.5588, 2.7133], [3.7342, -1.5821, 1.554], [11.5706, 5.937, 3.7499], [18.145, -3.7432, 5.0367], [19.0769, -0.6461, 7.2211], [21.2798, -1.5251, 5.9328], [20.3743, -2.8085, 8.1511], [13.7829, -3.755, 5.0441], [14.6867, -0.6671, 7.2204], [16.8755, -1.5488, 5.9333], [15.9693, -2.846, 8.127], [13.781, 0.6558, 0.6277], [14.7225, 3.7144, 2.8095], [8.2122, -6.0722, 1.5375], [15.968, 1.5344, 3.7533], [13.7835, 0.6285, 5.0431], [14.7097, 3.7486, 7.2291], [16.8891, 2.8158, 5.9383], [15.9738, 1.5345, 8.1214], [13.8004, 5.0262, 5.0295], [23.4622, -0.6224, 7.1964], [8.1426, -1.5624, 5.9076], [15.9783, 5.9286, 8.1348], [18.1683, 0.6136, 5.0544], [19.0739, 3.7245, 7.2311], [12.4933, -5.934, 5.9451], [20.3639, 1.5467, 8.1341]]}}}}, "for reference, copper's vacancy, calculated alike": {"migration barrier, eV": {"r²SCAN": 0.81, "PBEsol": 0.82, "RPBE": 0.69}, "activation energy, with its formation, eV": {"r²SCAN": 1.96, "PBEsol": 2.07, "RPBE": 1.68}}, "doubts": ["Some of these results are doubtful; see the notes after them."], "notes_on_the_results": {"doubts": ["The potential's search left paths untried or unsettled that might be lower."]}, "run_times": ["r²SCAN relaxation of the crystal, and its stresses in each functional, in our DFT code (8 atoms): 57 s on 16 vCPUs (AMD EPYC).", "r²SCAN relaxation in our DFT code, 10 runs (127 to 128 atoms): 10 to 15 s each on one H200.", "r²SCAN single point, with a search for lower electronic states, in our DFT code (128 atoms): 326 s on 16 vCPUs (AMD EPYC).", "PBEsol single point, with a search for lower electronic states, in our DFT code, 19 runs (127 to 128 atoms): 13 to 23 s each on one H200.", "RPBE single point, with a search for lower electronic states, in our DFT code, 20 runs (127 to 128 atoms): 14 to 25 s each on one H200.", "r²SCAN vibrations in our DFT code, 4 runs (127 to 128 atoms): 15 to 2,712 s each on one H200.", "search for forms and paths on a learned potential (127 atoms): 8,099 s on 16 vCPUs (AMD EPYC).", "r²SCAN single points on proposed structures in our DFT code, 8 runs (127 atoms): 15 to 40 s each on one H200.", "r²SCAN climbing-image elastic band in our DFT code, 11 runs (127 atoms): 44 to 66 s each on one H200.", "r²SCAN single point, with a search for lower electronic states, in our DFT code, 19 runs (127 atoms): 24 to 32 s each on one H200.", "PBEsol single point, with a search for lower electronic states, in our DFT code (127 atoms): 20 s on one H100."]}